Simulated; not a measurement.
{"formula": "Ba2AgGaS4", "space_group": "P2_1/c", "property": "Bader charges", "method": {"name": "r²SCAN+rVV10, with Bader's analysis of the density", "program": "our DFT code", "known_error": "In our tests on over 100 crystals, our DFT code's and VASP's mean charges of an element differed by 0.01 e in the median, and by about 0.3 e at most, in perchlorates, where our DFT code's match a calculation with all the electrons."}, "notes": ["Sites are numbered by element in the order of the structure's list, and are given only where an element's atoms differ by 0.05 e or more.", "A Bader charge is not an oxidation state: in a salt it's usually smaller, and in an alloy it also counts how the atoms share the space.", "Our own script averages the atoms' charges, and gives any maximum of the density on a bond between two like atoms of a non-metal or metalloid to those atoms.", "The remaining notes are on the crystal's structure and ground state.", "r²SCAN+rVV10 puts Cu's and Ag's filled d levels too high, so such a compound's gap is typically 0.6 to 1.1 eV too narrow, and can close."], "structure": {"cell": {"a": 8.274, "b": 7.074, "c": 14.535, "beta": 106.61}, "sites": [["Ag", "4e", 0.1867, 0.2253, 0.1222], ["Ba", "4e", 0.06, 0.209, 0.3739], ["Ba", "4e", 0.4422, 0.706, 0.1367], ["Ga", "4e", 0.3062, 0.731, 0.366], ["S", "4e", 0.1228, 0.7404, 0.9582], ["S", "4e", 0.2438, 0.5354, 0.7519], ["S", "4e", 0.2538, 0.0255, 0.7692], ["S", "4e", 0.418, 0.2397, 0.5446]], "relaxed_in": "r²SCAN+rVV10", "starting_structure": "a guess, made by putting other elements into another crystal's structure, and relaxing or resizing it with learned potentials"}, "values": {"mean_charges_e": {"Ag": 0.37, "Ba": 1.5, "Ga": 1.28, "S": -1.16}, "charges_of_unlike_sites_e": {"S1": -1.13, "S2": -1.21, "S3": -1.2, "S4": -1.11}, "mean_basin_volumes_Å3": {"Ag": 21.6, "Ba": 26.2, "Ga": 12.4, "S": 29.3}}, "ground_state": {"method": "r²SCAN+rVV10", "program": "our DFT code", "energy_above_hull_meV_per_atom": 0, "magnetic_order": "none"}, "run_times": {"this_property": ["Our DFT code, r²SCAN+rVV10 single point with Bader charges (32 atoms, 48 k-points): 44 s on 16 vCPUs (AMD EPYC)."]}}